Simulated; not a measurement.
{"formula": "Rb2Ga2Si3O10", "space_group": "C2", "property": "relaxed structure and formation energy", "method": {"name": "r²SCAN", "program": "dft", "known_error": "On oxides and halides in our tests, it missed measured formation enthalpies by 0.07 eV per atom and volumes by 1% on average. Its competing phases and elements may have used any of our builds. Put on one zero, their energies agreed within 0.13 meV per atom in nine of ten, but about one magnetic run in fifty ended in another state."}, "notes": ["A learned potential took the relaxation's first steps, and DFT finished it. No distortion of lower symmetry was looked for, except any that an order of spins or orbitals brings, so the crystal may be unstable against one.", "The hull is built from a list of measured and predicted phases of these elements, in the same method. Most of those were relaxed by a learned potential and then loosely by DFT, which in a few left the potential's cell as it was.", "A label such as Rb1 counts that element's sites, in the structure's order.", "The formation energy is relative to bcc Rb, α-Ga, diamond Si and O₂ molecules.", "Our list of phases has no other structure of this formula, so none was compared.", "The gap in r²SCAN is typically 20 to 30% too narrow, by our tests."], "values": {"formation_energy_eV_per_atom": -2.653, "energy_above_hull_meV_per_atom": 0, "cohesive_energy_eV_per_atom": 5.57, "band_gap_eV": 5.09, "gap_is_direct": true, "least_direct_gap_eV": 5.09, "density_g_per_cm3": 3.52, "volume_Å3_per_atom": 15.41, "magnetic_order": "none", "dimensions_of_bonding": 3, "is_polar": true, "nearest_neighbours_Å": {"Si–O": 1.61, "Ga–O": 1.82, "Rb–O": 2.89}, "neighbours": {"Rb1 and Rb2": "10 O at 2.89 to 3.52 Å [more O from 3.95 Å]", "Ga1 and Ga2": "4 O at 1.82 to 1.84 Å [GaO₄ tetrahedron, angles 101 to 115°]", "Si1, Si2, Si3 and Si4": "4 O at 1.61 to 1.66 Å [SiO₄ tetrahedron, angles 107 to 116°]", "O1 and O4": "1 Si at 1.62 Å, 1 Ga at 1.83 to 1.84 Å (Si–O–Ga 131°) and 2 Rb (1 at 2.89 to 2.97 and 1 at 3.28 to 3.39 Å)", "O2 and O8": "1 Si at 1.61 Å, 1 Ga at 1.82 to 1.83 Å (Si–O–Ga 130 to 131°) and 1 Rb at 3.11 to 3.25 Å", "O3 and O9": "1 Si at 1.62 Å, 1 Ga at 1.83 Å (Si–O–Ga 123 to 126°) and 2 Rb at 3.21 to 3.52 Å", "O5": "2 Si at 1.64 and 1.66 Å (134° apart) and 2 Rb at 3.02 and 3.43 Å", "O6": "2 Si at 1.65 and 1.66 Å (134° apart) and 2 Rb at 3.07 and 3.22 Å", "O7 and O10": "1 Si at 1.62 to 1.63 Å, 1 Ga at 1.83 to 1.84 Å (Si–O–Ga 121 to 122°) and 3 Rb at 2.90 to 3.45 Å"}, "shortest_distances_of_other_pairs_Å": {"Ga–Si": 3.01, "Si–Si": 3.04, "Rb–Ga": 3.65, "Rb–Si": 3.67, "Ga–Ga": 3.71}, "lowest_mixture_of_other_formulas": [{"formula": "RbGaSiO4", "space_group": "Pna2_1", "share_of_atoms": 0.618, "formation_energy_eV_per_atom": -2.558, "structure_is_by_analogy": true}, {"formula": "RbGaSi3O8", "space_group": "P-1", "share_of_atoms": 0.382, "formation_energy_eV_per_atom": -2.796, "structure_is_by_analogy": true}], "energy_above_that_mixture_meV_per_atom": -4}, "structure": {"cell": {"a": 17.185, "b": 6.532, "c": 12.669, "beta": 132.55}, "sites": [["Rb", "4c", 0.1351, 0, 0.3747], ["Rb", "4c", 0.2351, 0.7465, 0.8768], ["Ga", "4c", 0.0516, 0.5106, 0.1847], ["Ga", "4c", 0.1262, 0.2562, 0.6905], ["Si", "2a", 0, 0.1217, 0], ["Si", "2b", 0, 0.8683, 0.5], ["Si", "4c", 0.0782, 0.5029, 0.4454], ["Si", "4c", 0.1357, 0.7536, 0.067], ["O", "4c", 0.0024, 0.2523, 0.1106], ["O", "4c", 0.0449, 0.4471, 0.6814], ["O", "4c", 0.0503, 0.708, 0.8966], ["O", "4c", 0.065, 0.003, 0.6446], ["O", "4c", 0.0853, 0.7254, 0.5141], ["O", "4c", 0.1058, 0.9754, 0.0954], ["O", "4c", 0.1321, 0.5267, 0.379], ["O", "4c", 0.1409, 0.5727, 0.1581], ["O", "4c", 0.1455, 0.3318, 0.5704], ["O", "4c", 0.248, 0.2739, 0.8795]], "relaxed_in": "r²SCAN", "before_relaxation": {"source": "a guess, made by putting other elements into another crystal's structure, and relaxing or resizing it with learned potentials", "space_group": "C2", "cell": {"a": 17.321, "b": 6.551, "c": 12.748, "beta": 132.77}, "sites": [["Rb", "4c", 0.1375, 0, 0.3776], ["Rb", "4c", 0.2301, 0.7371, 0.8769], ["Ga", "4c", 0.0514, 0.51, 0.1844], ["Ga", "4c", 0.1269, 0.254, 0.6896], ["Si", "2a", 0, 0.1218, 0], ["Si", "2b", 0, 0.8666, 0.5], ["Si", "4c", 0.0771, 0.501, 0.4444], ["Si", "4c", 0.1352, 0.7537, 0.067], ["O", "4c", 0.0051, 0.2507, 0.1127], ["O", "4c", 0.0451, 0.4422, 0.6807], ["O", "4c", 0.0516, 0.7045, 0.8975], ["O", "4c", 0.0665, 0.0012, 0.6444], ["O", "4c", 0.0833, 0.7244, 0.5108], ["O", "4c", 0.1054, 0.976, 0.0938], ["O", "4c", 0.13, 0.526, 0.3777], ["O", "4c", 0.1398, 0.5764, 0.1587], ["O", "4c", 0.1458, 0.3315, 0.5701], ["O", "4c", 0.2485, 0.2738, 0.8778]]}}, "notes_on_the_results": {"notes": ["Through its 4 O, each Ga shares corners with 4 Si. Through their 4 O, Si1 and Si2 each share corners with 2 Ga and 2 Si (Si–O–Si 134°). Through their 4 O, Si3 and Si4 each share corners with 3 Ga and 1 Si (Si–O–Si 134°). That count leaves out Rb.", "The relaxed crystal is itself among the listed phases, one built by analogy with a form of Rb₂Ga₂Ge₃O₁₀.", "No moments survive from a start with parallel spins.", "The band gap is direct, at Γ."]}, "run_times": {"relaxation_and_ground_state": ["The learned potential PET-MAD, first guess at the structure, which DFT may not use (34 atoms): 25 s on 4 vCPUs (Intel Xeon).", "r²SCAN single point, 2 runs (34 atoms): 15 s (81 k-points) and 16 s (24 k-points, spin-polarised) on 16 vCPUs (Intel Xeon).", "r²SCAN relaxation (34 atoms, 24 k-points, 5 steps): 18 s on 16 vCPUs (Intel Xeon).", "r²SCAN single point with band energies, 2 runs (34 atoms, 24 k-points): 11 s (bands at 5 k-points) and 57 s (bands at 74 k-points) on 16 vCPUs (Intel Xeon).", "Together these used 33 vCPU-minutes."]}}